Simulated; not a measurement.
{"series": "Adsorption of the hydrogen halides on AlN(10-10), with one F on each top Al and one H on each top N", "what_changes": "the halogen", "about": "These values are gathered from the members' own records, and the series may have further members that aren't given here. A pair of members is compared in the methods that have both. The methods disagree on it if two put it in opposite orders, each by more than any stated margin, and it's otherwise too close to tell if one is within that margin. Signs are counted likewise. A percentage is null where the mean size is within the margin. Agreement between methods doesn't show that they're right.", "quantities": [{"quantity": "adsorption energy, in eV", "methods_and_checks": ["Plane-wave PAW DFT, with one adsorbate in a periodic slab's cell. A learned potential proposed the poses, r²SCAN+rVV10 relaxed the best, and the other functionals took its lowest structure, which they relaxed again on metals and left as it was elsewhere, so another form may be lower in them. Each value is for the lowest structure found in which the adsorbate stays whole, counted from the clean slab and the free adsorbate, and is negative for binding. A member that reacted in every start, or in effect in its lowest structure, is missing. Reactions weren't searched for and no barrier was calculated, so a member with no remark on a lower product may be only metastable too. Members can also differ in their cell, as each one's coverage shows, and unlike surfaces in their slab's thickness and in how fully they're ended."], "members": [{"member": "HF", "note": "1.1 per nm²; hydrogen-bonded; its class is unchecked against measurements", "r²SCAN+rVV10": -0.56, "rev-vdW-DF2": -0.45, "RPBE-D3": -0.42, "HSE06-D3": -0.47, "ωB97M-V": -0.5}, {"member": "HCl", "note": "1.1 per nm²; no bond to the surface; its class is unchecked against measurements", "r²SCAN+rVV10": -0.44, "rev-vdW-DF2": -0.37, "RPBE-D3": -0.39, "HSE06-D3": -0.44, "ωB97M-V": -0.43}, {"member": "HBr", "note": "1.1 per nm²; hydrogen-bonded; its class is unchecked against measurements", "r²SCAN+rVV10": -0.44, "rev-vdW-DF2": -0.36, "RPBE-D3": -0.4, "HSE06-D3": -0.46, "ωB97M-V": -0.43}], "agreement": {"margin": 0.05, "all methods": {"on_each_member's_sign": {"agree": 3, "disagree": 0}, "on_each_pair's_order": {"agree": 0, "disagree": 0, "too_close_to_tell": 3}}, "rev-vdW-DF2 against r²SCAN+rVV10": {"on_each_member's_sign": {"agree": 3, "disagree": 0}, "on_each_pair's_order": {"agree": 2, "disagree": 0, "too_close_to_tell": 1}, "mean_difference": 0.0867, "mean_absolute_difference_as_percent_of_the_mean_size": 18.1, "mean_absolute_difference_in_changes_between_members_as_percent_of_their_mean_size": 33.3}, "RPBE-D3 against r²SCAN+rVV10": {"on_each_member's_sign": {"agree": 3, "disagree": 0}, "on_each_pair's_order": {"agree": 0, "disagree": 0, "too_close_to_tell": 3}, "mean_difference": 0.0767, "mean_absolute_difference_as_percent_of_the_mean_size": 16.0, "mean_absolute_difference_in_changes_between_members_as_percent_of_their_mean_size": 83.3}, "HSE06-D3 against r²SCAN+rVV10": {"on_each_member's_sign": {"agree": 3, "disagree": 0}, "on_each_pair's_order": {"agree": 0, "disagree": 0, "too_close_to_tell": 3}, "mean_difference": 0.0233, "mean_absolute_difference_as_percent_of_the_mean_size": 7.6, "mean_absolute_difference_in_changes_between_members_as_percent_of_their_mean_size": 91.7}, "ωB97M-V against r²SCAN+rVV10": {"on_each_member's_sign": {"agree": 3, "disagree": 0}, "on_each_pair's_order": {"agree": 2, "disagree": 0, "too_close_to_tell": 1}, "mean_difference": 0.0267, "mean_absolute_difference_as_percent_of_the_mean_size": 5.6, "mean_absolute_difference_in_changes_between_members_as_percent_of_their_mean_size": 41.7}}}]}